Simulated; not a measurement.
{"formula": "V2CSe2", "space_group": "R-3m", "property": "plasma frequency and Fermi velocity", "method": {"name": "r²SCAN+rVV10", "program": "The DFT code and BoltzTraP2 26.3.1", "known_error": "In our tests on 28 metals, its plasma frequencies missed the measured ones by 13% in the median and were mostly too high, most of all in the magnets Fe and FeSn, at 1.7 and 2.6 times the measured."}, "notes": ["BoltzTraP2 interpolated the bands from 3326 irreducible k-points. The sums over the Fermi surface are at 300 K, without spin–orbit coupling, averaged over magnetic domains. The plasma frequency is Drude's, unscreened. All electrons are taken to have one mean free path λ, which isn't calculated. Correlations that make electrons heavier are left out.", "These are the figures of the magnetic order that is given, and can change much with that order."], "caution": "The crystal's structure or ground state is in some doubt; see the notes after the results.", "structure": {"cell": {"a": 3.12, "c": 26.925}, "sites": [["V", "6c", 0, 0, 0.3724], ["C", "3a", 0, 0, 0], ["Se", "6c", 0, 0, 0.2306]], "relaxed_in": "r²SCAN+rVV10", "starting_structure": "a guess, made by putting other elements into a structure that a learned potential had relaxed, and scaling its cell"}, "values": {"plasma_frequency_eV": 1.89, "rms_fermi_velocity_1e5_m_per_s": 3.16, "resistivity_times_mean_free_path_1e-16_ohm_m2": 48.0, "lowest_plasma_frequency_eV": 0.74, "highest_plasma_frequency_eV": 2.26, "resistivity_times_mean_free_path_along_best_axis_1e-16_ohm_m2": 34.0, "resistivity_times_mean_free_path_along_worst_axis_1e-16_ohm_m2": 266}, "ground_state": {"method": "r²SCAN+rVV10", "program": "dft", "energy_above_hull_meV_per_atom": 108, "magnetic_order": "antiferromagnetic", "kind_of_order_is_decided_in_this_method": false}, "notes_on_the_results": {"notes": ["The plasma frequency is 2.26 eV in the ab plane and 0.74 along c, with a root mean square of 1.89. On their own k-mesh, these sums have 0.21 states per eV and atom at the Fermi level.", "The resistivity times λ is 34.0 × 10⁻¹⁶ Ω m² in the ab plane and 266 along c, with a harmonic mean of 48.0.", "The remaining notes are on the crystal's structure and ground state.", "The magnetic order is undecided, since the lowest states are too close to rank with confidence. DFT often gives a metal weak moments that the real one lacks, so this one's may not be real."]}, "run_times": {"this_property": ["r²SCAN+rVV10 single point with band energies, 11 runs (10 atoms, 784 k-points, spin-polarised): from 23 s (bands at 146 k-points) to 45 s (bands at 831 k-points) on 16 vCPUs (AMD EPYC), summing to 6.0 min.", "BoltzTraP2, band interpolation and Boltzmann transport, 3 runs (10 atoms, 8 bands): from 4 s (146 irreducible k-points) to 6 s (1,077 irreducible k-points) on 4 vCPUs, summing to 14 s.", "BoltzTraP2, band interpolation and Boltzmann transport (10 atoms, 8 bands, 3,326 irreducible k-points): 33 s on 32 vCPUs (AMD EPYC).", "Together these used 1.9 vCPU-hours."]}}